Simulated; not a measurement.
{"formula": "MoRe2Te4", "space_group": "P1", "property": "orbital make-up of the electronic states", "method": {"name": "r²SCAN+rVV10, with Löwdin's projections of the states", "program": "our DFT code", "known_error": "In our tests on 61 crystals, our DFT code and VASP agreed within 0.05 eV on a centre and 1 point on a share nine times in ten, but another choice of orbitals often changes a share by 10 to 60% of itself, and typically moves a centre by 0.1 eV, or by 0.3 for an early metal's d and 0.7 for a metal's p."}, "notes": ["Our DFT code projects the states on free atoms' orbitals, made orthogonal by Löwdin's method, and our own script averages over energy, so counts and shares are approximate.", "A shell's centre is the mean energy of the middle 80% of its filled states, over all its element's atoms, and its marks are the means around their 10% and 90% points. Its count includes its share of the bonds, so a formally empty shell has one too.", "Energies are from the valence-band top, and states are counted down to −12 eV, or −17 for Mo 4d, Te 5s and Te 5p. A shell may have gaps between its marks, so its centre is a mean and needn't be a level. Weight in a distant band can pull a mark far out, and the centre too.", "The shares of the highest filled and the lowest empty state are means over any states that are degenerate with them. Those within 0.3 eV can differ, since a flatter band nearby can outweigh that state.", "The rest of the states lies in shells that aren't named, such as most elements' outer s, or in no orbital, as between the atoms. Most metals' empty p shells aren't projected on, so their neighbours' counts and shares take in part of that weight.", "These states are calculated without spin–orbit coupling, which would split Re 5d and Te 5p.", "The remaining notes are on the crystal's structure and ground state.", "Without spin–orbit coupling, a narrow gap in r²SCAN+rVV10 of a compound of Sb, Te, Hg or Tl can be too wide as well as too narrow.", "With spin–orbit coupling a gap in r²SCAN+rVV10 is usually too narrow, so it needn't be nearer the real one than the gap without."], "caution": "The crystal's structure or ground state is in some doubt; see the notes after the results.", "values": {"filled_shells": {"Mo 4d": {"electrons_per_atom": 5.3, "centre_eV": -2.75, "lower_mark_eV": -6.2, "upper_mark_eV": -0.8}, "Re 5d": {"electrons_per_atom": 6.0, "centre_eV": -3.17, "lower_mark_eV": -6.0, "upper_mark_eV": -1.1}, "Te 5s": {"electrons_per_atom": 1.8, "centre_eV": -11.55, "lower_mark_eV": -12.6, "upper_mark_eV": -6.9}, "Te 5p": {"electrons_per_atom": 4.2, "centre_eV": -3.27, "lower_mark_eV": -5.8, "upper_mark_eV": -1.0}}, "shares_within_0.3_eV_of_the_valence_band_top_percent": {"Te 5p": 47, "Re 5d": 29, "Mo 4d": 19, "Te 5s": 1, "the rest": 3}, "shares_within_0.3_eV_of_the_conduction_band_bottom_percent": {"Re 5d": 54, "Mo 4d": 20, "Te 5p": 17, "Te 5s": 3, "the rest": 6}, "shares_of_the_highest_filled_state_percent": {"Te 5p": 59, "Re 5d": 24, "Mo 4d": 13, "Te 5s": 1, "the rest": 3}, "shares_of_the_lowest_empty_state_percent": {"Re 5d": 63, "Te 5p": 19, "Mo 4d": 9, "Te 5s": 2, "the rest": 6}}, "structure": {"cell": {"a": 7.081, "b": 7.077, "c": 7.091, "alpha": 94.18, "beta": 94.18, "gamma": 94.31}, "sites": [["Mo", "1a", 0, 0, 0], ["Mo", "1a", 0.1637, 0.7088, 0.134], ["Re", "1a", 0.2064, 0.0474, 0.3381], ["Re", "1a", 0.2963, 0.8711, 0.84], ["Re", "1a", 0.3374, 0.2105, 0.0429], ["Re", "1a", 0.502, 0.9168, 0.1761], ["Te", "1a", 0.0236, 0.3394, 0.2096], ["Te", "1a", 0.1298, 0.1858, 0.7036], ["Te", "1a", 0.3746, 0.7344, 0.4737], ["Te", "1a", 0.4881, 0.5779, 0.9639], ["Te", "1a", 0.5444, 0.2559, 0.3804], ["Te", "1a", 0.6302, 0.0827, 0.86], ["Te", "1a", 0.8669, 0.8361, 0.3234], ["Te", "1a", 0.9604, 0.6598, 0.7895]], "relaxed_in": "r²SCAN+rVV10", "starting_structure": "a guess, made by putting other elements into another crystal's structure, and relaxing or resizing it with learned potentials"}, "ground_state": {"method": "r²SCAN+rVV10", "program": "our DFT code", "energy_above_hull_meV_per_atom": 8, "magnetic_order": "none"}, "notes_on_the_results": {"notes": ["The remaining notes are on the crystal's structure and ground state.", "The crystal lies 8 meV per atom above another structure of this formula, one from our own calculations in space group P-1."]}, "run_times": {"this_property": ["Our DFT code, r²SCAN+rVV10 single point with density of states (14 atoms, 4×4×4 k-mesh, 8×8×8 k-mesh for the density of states): 4.6 min on 16 vCPUs (Intel Xeon)."]}}